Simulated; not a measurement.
{"formula": "Gd3Si2S8At", "space_group": "C2/c", "property": "magnetic ground state among collinear orders", "method": {"name": "r²SCAN", "program": "dft", "known_error": "On compounds whose moments are Gd's in our tests, it told rightly whether a magnet has a net moment or is an antiferromagnet in 74 of 88, and gave a net moment to 14 of the 68 antiferromagnets."}, "notes": ["The moments are spins alone, and a site's is that within a sphere whose radius is about 0.4 of its atom's shortest bond.", "A label such as Gd1 counts that element's sites, in the structure's order.", "The values with spin–orbit coupling rest on a further run, with no atom moved and the spins started along c. All the others leave it out.", "Nearly all the compounds of At from which the hull is built are copies of like elements' compounds, so a missing competing phase is likelier than usual.", "Spin–orbit coupling, left out unless a result names it, is strong in At. In our r²SCAN tests it raised four astatides' formation energies by 0.2 eV per At atom, lowered KAtF₄'s by as much, and narrowed the astatides' gaps by up to 0.9 eV.", "The gap in r²SCAN is typically 20 to 30% too narrow, by our tests.", "With spin–orbit coupling a gap in r²SCAN is usually too narrow, so it needn't be nearer the real one than the gap without."], "caution": "Some of these results are doubtful; see the notes after them.", "values": {"magnetic_order": "antiferromagnetic", "kind_of_order_is_decided_in_this_method": false, "net_moment_μB_per_formula_unit": 0.0, "site_moments_μB": {"Gd1": [7.0, -7.0], "Gd2": [7.0, -7.0]}, "with_spin_orbit": {"sizes_of_spin_moments_μB": {"Gd": 6.97}}, "without_it_on_the_same_k_points": {"sizes_of_spin_moments_μB": {"Gd": 7.0}}, "list_of_orders": [{"order": "the ground state's order (spins opposed in none of the Gd2–Gd2 pairs at 4.35 Å, all at 4.76 Å, all of the Gd1–Gd1 pairs at 5.57 Å, all of the Gd1–Gd2 pairs at 5.60 Å and all of the Gd2–Gd2 pairs at 5.69 Å)", "energy_meV_per_magnetic_atom": -0.3}, {"order": "spins opposed in all of the Gd2–Gd2 pairs at 4.35 Å, none at 4.76 Å, all of the Gd1–Gd1 pairs at 5.57 Å, half of the Gd1–Gd2 pairs at 5.60 Å and all of the Gd2–Gd2 pairs at 5.69 Å", "energy_meV_per_magnetic_atom": -0.1}, {"order": "spins opposed in all of the Gd2–Gd2 pairs at 4.35 Å, none at 4.76 Å, none of the Gd1–Gd1 pairs at 5.57 Å, half of the Gd1–Gd2 pairs at 5.60 Å and all of the Gd2–Gd2 pairs at 5.69 Å", "energy_meV_per_magnetic_atom": 0.0}, {"order": "parallel spins", "energy_meV_per_magnetic_atom": 0}]}, "structure": {"cell": {"a": 15.884, "b": 7.758, "c": 10.683, "beta": 98.83}, "sites": [["Gd", "4e", 0, 0.1024, 0.25], ["Gd", "8f", 0.2019, 0.3743, 0.6802], ["Si", "8f", 0.1587, 0.0386, 0.0262], ["S", "8f", 0.0689, 0.1593, 0.5354], ["S", "8f", 0.1435, 0.2479, 0.1464], ["S", "8f", 0.1486, 0.1, 0.8321], ["S", "8f", 0.2183, 0.4333, 0.4137], ["At", "4e", 0, 0.5196, 0.25]], "relaxed_in": "r²SCAN", "starting_structure": "a guess, made by putting other elements into another crystal's structure, with its cell estimated from like compounds, by learned potentials and a fit to DFT's volumes"}, "ground_state": {"method": "r²SCAN", "program": "dft", "energy_above_hull_meV_per_atom": 7}, "notes_on_the_results": {"notes": ["By their coarse meshes of k-points, the list's energies can be several meV off.", "The lowest orders that were compared lie within 1 meV per magnetic atom of each other, so in this method the crystal would order only below about 10 K, if at all, unless other pairs of spins couple more strongly.", "The magnetic order is undecided, since the lowest states are too close to rank with confidence. One of them has a net moment of 7.0 μB per formula unit, and the values are for another. Spins are parallel out to 4.68 Å, and opposed in all of the Gd2–Gd2 pairs at 4.76 Å and in none of the Gd1–Gd2 pairs at 5.03 Å. The spins form alternating (010) layers, 1.8 to 2.1 Å apart. The pairs that S bridges at over 140° are Gd–S–Gd at 5.69 Å (156°), all opposed.", "This is the lowest state found from 18 collinear starts. The list's distances and energies, per Gd, are from rougher runs with fewer k-points, on the structure relaxed from parallel spins. With the full k-points, and relaxed only where that promised a gain, this state lies 0.3 meV per Gd below parallel spins. Relaxing this order promised next to no gain, so its structure is the one to which the parallel start relaxed. The list leaves out further states, from 0.0 up.", "The ground state's band edges weren't searched for again with spin–orbit coupling, so its gap with that may be too wide."]}}